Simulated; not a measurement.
{"formula": "Sr2V2O7", "space_group": "P-1", "property": "effective masses", "method": {"name": "r²SCAN without spin–orbit coupling or phonons, as the bare bands' conductivity masses, averaged over each edge's carriers at 300 K", "program": "The DFT code and BoltzTraP2 26.3.1"}, "notes": ["A carrier's mass is the harmonic mean over directions.", "The distance to the next band is the least at one k-point, among the states within 0.1 eV of the edge.", "A density-of-states mass gives the effective density of states at 300 K, and can lie under the conductivity mass where a band isn't parabolic.", "Values are capped at 50 mₑ. A heavier mass is only rough, and the interpolation's noise can make it far too light.", "Coordinates of k are in the reciprocal axes of the conventional cell.", "The remaining notes are on the crystal's structure and ground state.", "A crystal with this formula and space group has been made, but this one began from another, predicted structure, and needn't have the same arrangement of atoms.", "In our tests on thirteen oxides of pentavalent V, the gap in r²SCAN was from 13% narrower than the measured one to 30% wider, and more often wider."], "caution": "Some of these results are doubtful; see the notes after them.", "structure": {"cell": {"a": 6.844, "b": 7.13, "c": 7.233, "alpha": 88.55, "beta": 63.9, "gamma": 84.57}, "sites": [["Sr", "2i", 0.2142, 0.4235, 0.2256], ["Sr", "2i", 0.2486, 0.8496, 0.8225], ["V", "2i", 0.2193, 0.9405, 0.3467], ["V", "2i", 0.3191, 0.3382, 0.7292], ["O", "2i", 0.0319, 0.9031, 0.6233], ["O", "2i", 0.1496, 0.212, 0.9305], ["O", "2i", 0.1827, 0.4378, 0.599], ["O", "2i", 0.2351, 0.7798, 0.1798], ["O", "2i", 0.3848, 0.1087, 0.2311], ["O", "2i", 0.3891, 0.5122, 0.8412], ["O", "2i", 0.448, 0.8088, 0.4254]], "relaxed_in": "r²SCAN", "starting_structure": "a guess, made by putting other elements into another crystal's structure, and relaxing or resizing it with learned potentials"}, "values": {"electron_mass_mₑ": "over 50", "electron_masses_by_direction_mₑ": {"at 12° from the normal to the bc plane": "over 50", "at 15° from b": "over 50", "at 13° from c": "over 50"}, "electron_density_of_states_mass_mₑ": 23, "effective_density_of_conduction_states_at_300_K_per_cm3": 2.7e+21, "conduction_bottom_at": "zone-boundary point k = (0.5, 0.5, 0)", "distance_to_the_next_conduction_band_eV": 0.09, "hole_mass_mₑ": 4.8, "hole_masses_by_direction_mₑ": {"at 38° from b": 2.5, "at 28° from a": 6.0, "at 40° from the normal to the bc plane": 15}, "hole_density_of_states_mass_mₑ": 6.9, "effective_density_of_valence_states_at_300_K_per_cm3": 4.5e+20, "valence_top_at": "zone-boundary point k = (0, 0.5, −0.5)", "distance_to_the_next_valence_band_eV": 0.09}, "ground_state": {"method": "r²SCAN", "program": "dft", "energy_above_hull_meV_per_atom": 14, "magnetic_order": "none"}, "notes_on_the_results": {"notes": ["Electrons, whose edge lies at the zone-boundary point k = (0.5, 0.5, 0): 65 mₑ at 12° from the normal to the bc plane, 190 at 15° from b and 340 at 13° from c, with a harmonic mean of 130. Their density-of-states mass, with all bands and valleys, is 22.5 mₑ. At the edge's own wavevector, the next band lies 0.15 eV higher. Among the states within 0.1 eV of the edge, that vertical distance falls to about 0.09 eV.", "The remaining notes are on the crystal's structure and ground state.", "The crystal lies 14 meV per atom above another structure of this formula, in space group P4_1."], "on_the_method": {"known_error": "We have no test on bands as narrow as its electrons' and holes', whose masses depend strongly on the functional, and whose real carriers often hop as small polarons."}}, "run_times": {"this_property": ["r²SCAN single point with band energies, 5 runs (22 atoms, 36 k-points): from 12 s (bands at 91 k-points) to 24 s (bands at 320 k-points) on 16 vCPUs, summing to 91 s.", "BoltzTraP2, band interpolation and Boltzmann transport (22 atoms, 10 bands, 459 irreducible k-points): 8 s on 4 vCPUs (Intel Xeon).", "Together these used 25 vCPU-minutes."]}}